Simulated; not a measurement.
{"series": "Adsorption of compounds of Ti on fluorinated rutile TiO₂(110), with 5.2 terminal F and 5.2 bridging F per nm²", "what_changes": "the ligands", "about": "These values are gathered from the members' own records, and the series may have further members that aren't given here. A pair of members is compared in the methods that have both. The methods disagree on it if two put it in opposite orders, each by more than any stated margin, and it's otherwise too close to tell if one is within that margin. Signs are counted likewise. A percentage is null where the mean size is within the margin. Agreement between methods doesn't show that they're right.", "quantities": [{"quantity": "adsorption energy, in eV", "methods_and_checks": ["Plane-wave PAW DFT, with one adsorbate in a periodic slab's cell. A learned potential proposed the poses, r²SCAN+rVV10 relaxed the best, and the other functionals took its lowest structure, which they relaxed again on metals and left as it was elsewhere, so another form may be lower in them. Each value is for the lowest structure found in which the adsorbate stays whole, counted from the clean slab and the free adsorbate, and is negative for binding. A member that reacted in every start, or in effect in its lowest structure, is missing. Reactions weren't searched for and no barrier was calculated, so a member with no remark on a lower product may be only metastable too. Members can also differ in their cell, as each one's coverage shows, and unlike surfaces in their slab's thickness and in how fully they're ended."], "members": [{"member": "TiCl4", "note": "0.9 per nm²; no bond to the surface; counted from a metastable form of the clean slab; its class is unchecked against measurements", "r²SCAN+rVV10": -0.38, "rev-vdW-DF2": -0.27, "RPBE-D3": -0.36, "HSE06-D3": -0.54, "ωB97M-V": -0.39}, {"member": "Ti(NMe2)4", "note": "0.9 per nm²; Ti bonded to the surface's F at 2.12 Å; counted from a metastable form of the clean slab; the search also met a lower product of a reaction, at -2.85 eV in r²SCAN+rVV10; that product may have a partly filled band, so its energy may depend more than usual on the coverage; its class is unchecked against measurements; its own record has a doubt", "r²SCAN+rVV10": -1.75, "rev-vdW-DF2": -1.48, "RPBE-D3": -1.58, "HSE06-D3": -1.42}, {"member": "Ti(OiPr)4", "note": "0.7 per nm²; O bonded to the surface's Ti at 1.97 Å, with 1 Ti–O bond much stretched; counted from a metastable form of the clean slab; the search also met a lower product of a reaction, at -1.80 eV in r²SCAN+rVV10; its class is unchecked against measurements; its own record has a doubt", "r²SCAN+rVV10": -1.01, "rev-vdW-DF2": -0.69, "RPBE-D3": -0.71, "HSE06-D3": -0.95, "ωB97M-V": -0.96}], "agreement": {"margin": 0.05, "all methods": {"on_each_member's_sign": {"agree": 3, "disagree": 0}, "on_each_pair's_order": {"agree": 3, "disagree": 0}}, "rev-vdW-DF2 against r²SCAN+rVV10": {"on_each_member's_sign": {"agree": 3, "disagree": 0}, "on_each_pair's_order": {"agree": 3, "disagree": 0}, "mean_difference": 0.233, "mean_absolute_difference_as_percent_of_the_mean_size": 22.3, "mean_absolute_difference_in_changes_between_members_as_percent_of_their_mean_size": 15.3}, "RPBE-D3 against r²SCAN+rVV10": {"on_each_member's_sign": {"agree": 3, "disagree": 0}, "on_each_pair's_order": {"agree": 3, "disagree": 0}, "mean_difference": 0.163, "mean_absolute_difference_as_percent_of_the_mean_size": 15.6, "mean_absolute_difference_in_changes_between_members_as_percent_of_their_mean_size": 20.4}, "HSE06-D3 against r²SCAN+rVV10": {"on_each_member's_sign": {"agree": 3, "disagree": 0}, "on_each_pair's_order": {"agree": 3, "disagree": 0}, "mean_difference": 0.0767, "mean_absolute_difference_as_percent_of_the_mean_size": 17.5, "mean_absolute_difference_in_changes_between_members_as_percent_of_their_mean_size": 35.8}, "ωB97M-V against r²SCAN+rVV10": {"on_each_member's_sign": {"agree": 2, "disagree": 0}, "on_each_pair's_order": {"agree": 1, "disagree": 0}, "mean_difference": 0.02, "mean_absolute_difference_as_percent_of_the_mean_size": 4.3, "mean_absolute_difference_in_changes_between_members_as_percent_of_their_mean_size": 9.5}}}]}